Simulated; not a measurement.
{"material": "I4/mmm SrO₂(001) on R-3m GeSb₂Te₄(0001)", "family": "junctions of semiconductors and insulators", "design": {"substrate": "GeSb2Te4", "film": "SrO2", "fit": 1}, "method": "One abrupt interface between two stoichiometric slabs in vacuum, at 0 K, with the film strained to the substrate. Indices are on the axes of each space group's standard setting. Each crystal was relaxed beforehand in r²SCAN+rVV10 in VASP. The learned potential PET-MAD ranked its faces and endings, and with D3 chose the arrangement, and but for magnetic metals and some other magnets set the film's thinning and inner displacements and each slab's far face, which DFT holds as they are. r²SCAN+rVV10 in our DFT code (PAW, 480 eV, dipole correction) relaxed up to 6 Å on each side of the interface, and the same atoms of each slab alone, for up to three pairs of endings. The values are those of the pair with the highest work of separation less the cost of its two cuts, which is the potential's less what the bare slabs gain in DFT. Band edges are those of the unstrained bulk crystals in HSE06, plus any spin–orbit shift, lined up by the atoms' potentials in each slab's middle, and followed to the interface along any field there. The spin–orbit shifts of GeSb₂Te₄ are HSE06's own, on that build. They're how far the whole zone's edges move, against the mean potential, when the coupling is turned on. The spin–orbit shifts of SrO₂ are from r²SCAN in VASP.", "check_against_measurements": {"summary": "The valence offsets were compared with published measurements on 103 pairs, whatever face was measured, and the conduction offsets on 40, many of them derived from measured gaps. They were 0.91 and 0.93 eV off (root mean square). Half of the valence offsets were within 0.38 eV, but 19 missed by over 1 eV, and the worst by 3.9 eV. Sorted afterwards, those with a face that is said to be made neutral by a partly filled plane, or with a warning of a field, did no better than predicting no change, and those with a gap of over 6 eV were about 1.2 eV off. The work and the dipole are unchecked. About a fifth of the library was added after this comparison: most of its magnets, ordered alloys and semimetals, every crystal of over 24 atoms, and those with Pr, Nd or a noble gas.", "properties": {"valence offset": {"bar": "missed, with a mean error in a change of 0.92 eV, against a bar of 0.35 and 1.76 for predicting no change", "least_change_taken_as_resolved": "0.95 eV"}, "conduction offset": {"bar": "missed, with a mean error in a change of 0.70 eV, against a bar of 0.35 and 1.42 for predicting no change", "least_change_taken_as_resolved": "0.95 eV"}}}, "known_limit": "Our DFT code often warns that a k-mesh, which is shifted off Γ, lacks the crystal's symmetry. For 107 bulk crystals with that warning, the HSE06 gaps were within 0.1 eV of VASP's. Its effect on the slabs is untested.", "warnings": ["GeSb₂Te₄ is a small ordered cell, which stands for a crystal whose mixed atoms are usually disordered. Its gap and band edges may differ from a random one's by a few tenths of an eV.", "Nothing tests how far the two crystals would react in time, or whether this interface could be grown. Other faces, endings or oxygen contents can give very different values."], "caution": "Some of these results are doubtful; see the notes after them.", "substrate": {"formula": "GeSb2Te4", "space_group": "R-3m", "lattice_lengths_A": [4.26, 4.26, 41.25], "face": "(0001)", "cells_in_the_ending": 1, "outer_planes_before_relaxing": "Te, Sb at 1.7 Å", "on_the_relaxed_bare_face": "each element's outermost atom lies at a depth of 0.0 Å for Te, 1.7 Å for Sb and 5.4 Å for Ge", "hse06_gap_eV": 0.12, "r2scan_rvv10_gap_without_spin_orbit_coupling_eV": 0.31, "spin_orbit_coupling_included": true, "bare_ionisation_energy_eV": 4.57, "bare_electron_affinity_eV": 4.44}, "film": {"formula": "SrO2", "space_group": "I4/mmm", "lattice_lengths_A": [3.532, 3.532, 6.64], "face": "(001)", "cells_in_the_ending": 1, "outer_planes_before_relaxing": "O, Sr at 0.7 Å, O at 1.5 Å", "on_the_relaxed_bare_face": "each element's outermost atom lies at a depth of 0.0 Å for O and 0.8 Å for Sr", "note": "The lattice lengths are the unstrained crystal's, and the bare levels the strained film's.", "hse06_gap_eV": 4.7, "r2scan_rvv10_gap_without_spin_orbit_coupling_eV": 3.46, "spin_orbit_coupling_included": true, "bare_ionisation_energy_eV": 6.03, "bare_electron_affinity_eV": 1.33}, "fit": "6 cells of SrO₂(001) on 5 of GeSb₂Te₄(0001), with [010] along [10-10], in 78.6 Å² and 178 atoms; the film is strained by +4.5% and +0.5% in the plane and −1.1% along its normal", "values": {"valence_offset_eV": -1.6, "conduction_offset_eV": 2.98, "work_of_separation_J_per_m2": 0.35, "shortest_distance_across_A": 3.28, "interface_dipole_eV": -0.13, "alignment": "straddling (type I), with the lower conduction edge in GeSb₂Te₄ and the higher valence edge in GeSb₂Te₄"}, "standard_errors": {}, "definitions": {"valence_offset_eV": "The film's valence edge less the substrate's.", "conduction_offset_eV": "The film's conduction edge less the substrate's.", "work_of_separation_J_per_m2": "The energy to part the interface into two relaxed slabs, with the film still strained.", "shortest_distance_across_A": "The shortest distance between an atom of the substrate and one of the film.", "interface_dipole_eV": "How far joining raises the film's levels against the substrate's, from where a common vacuum level puts them."}, "search": ["the learned potential PET-MAD, with D3's dispersion, relaxed 32 placings, and has a work of separation of 0.36 J/m² for this one", "GeSb₂Te₄ ends, before relaxing and in one cell of its face, in Te, Sb at 1.7 Å", "SrO₂ ends, before relaxing and in one cell of its face, in O, Sr at 0.7 Å, O at 1.5 Å"], "other_endings": [], "bonding": "shortest distance across 3.28 Å (O–Te, the film's atom first); contacts within 1.17 times their covalent radii and 0.7 Å of both atoms' shortest: Sr–Te 6.4 per nm² at 3.56–3.81 Å", "structure": {"cell_A": [[0.0, 7.378, 0.0], [-10.65, -3.689, 0.0], [0.0, 0.0, 60.48]], "symbols": "Te Sb Te Ge Te Sb Te Te Sb Te Ge Te Sb Te Te Sb Te Ge Te Sb Te Te Sb Te Ge Te Sb Te Te Sb Te Ge Te Sb Te Te Sb Te Ge Te Sb Te Te Sb Te Ge Te Sb Te Te Sb Te Ge Te Sb Te Te Sb Te Ge Te Sb Te Te Sb Te Ge Te Sb Te O Sr O O Sr O O Sr O O Sr O O Sr O O Sr O O Sr O O Sr O O Sr O O Sr O O Sr O O Sr O O Sr O O Sr O O Sr O O Sr O O Sr O O Sr O O Sr O O Sr O O Sr O O Sr O O Sr O O Sr O O Sr O O Sr O O Sr O O Sr O O Sr O O Sr O O Sr O O Sr O O Sr O O Sr O O Sr O O Sr O", "substrate_atoms": 70, "positions_from_the_learned_potential_A": [[-8.52, 2.46, 7.65], [-6.38, 1.23, 9.34], [-8.52, 0.0, 11.35], [-8.52, 2.46, 13.01], [-6.39, 1.23, 14.7], [-6.39, 3.69, 16.71], [-8.52, 2.46, 18.41], [-6.39, 1.23, 21.36], [-8.52, 0.0, 23.06], [-8.52, 2.46, 25.07], [-6.39, 1.23, 26.76], [-6.38, 3.69, 28.42], [-8.51, 2.48, 30.43], [-6.43, 1.23, 32.11], [-4.26, 2.46, 7.65], [-2.12, 1.23, 9.34], [-4.26, 0.0, 11.35], [-4.26, 2.46, 13.01], [-2.13, 1.23, 14.7], [-2.13, 3.69, 16.71], [-4.26, 2.46, 18.41], [-2.13, 1.23, 21.36], [-4.26, 0.0, 23.06], [-4.26, 2.46, 25.07], [-2.13, 1.23, 26.76], [-2.13, 3.68, 28.44], [-4.25, 2.47, 30.42], [-2.15, 1.22, 32.13], [-6.39, -1.23, 7.65], [-4.25, 4.92, 9.34], [-6.39, 3.69, 11.35], [-6.39, -1.23, 13.01], [-4.26, 4.92, 14.7], [-4.26, -0.0, 16.71], [-6.39, -1.23, 18.41], [-4.26, 4.92, 21.36], [-6.39, 3.69, 23.06], [-6.39, -1.23, 25.07], [-4.26, 4.92, 26.76], [-4.27, 0.0, 28.41], [-6.41, -1.21, 30.42], [-4.24, 4.93, 32.1], [-10.65, -1.23, 7.65], [-8.51, -2.46, 9.34], [-10.65, -3.69, 11.35], [-10.65, -1.23, 13.01], [-8.52, -2.46, 14.7], [-8.52, -0.0, 16.71], [-10.65, -1.23, 18.41], [-8.52, -2.46, 21.36], [-10.65, -3.69, 23.06], [-10.65, -1.23, 25.07], [-8.52, -2.46, 26.76], [-8.53, -0.01, 28.43], [-0.0, 2.47, 30.41], [-8.5, -2.47, 32.12], [-2.13, 6.15, 7.65], [-10.64, 1.23, 9.34], [-2.13, 3.69, 11.35], [-2.13, 6.15, 13.01], [-0.0, 4.92, 14.7], [-0.0, 7.38, 16.71], [-2.13, 6.15, 18.41], [-0.0, 4.92, 21.36], [-2.13, 3.69, 23.06], [-2.13, 6.15, 25.07], [-0.0, 4.92, 26.76], [-0.0, 0.01, 28.4], [-2.15, 6.18, 30.43], [-0.01, 4.93, 32.09], [-3.56, 1.27, 52.83], [-1.78, -0.58, 52.04], [-3.55, 1.28, 51.33], [-1.79, -0.57, 49.53], [-0.01, 4.97, 48.78], [-1.77, -0.56, 48.04], [-10.64, 1.28, 46.25], [-1.77, -0.57, 45.51], [-10.64, 1.28, 44.76], [-1.77, -0.56, 42.97], [-10.64, 1.28, 42.22], [-1.77, -0.56, 41.47], [-10.64, 1.28, 39.68], [-1.81, -0.57, 38.93], [-0.08, 4.97, 38.2], [-1.81, 6.74, 36.41], [-0.04, 4.96, 35.67], [-1.82, -0.49, 34.91], [-3.56, 4.96, 52.83], [-1.78, 3.11, 52.04], [-3.55, 4.96, 51.33], [-1.79, 3.12, 49.53], [-0.01, 1.28, 48.78], [-1.77, 3.12, 48.04], [-10.64, -2.41, 46.25], [-1.77, 3.12, 45.51], [-10.64, -2.41, 44.76], [-1.77, 3.12, 42.97], [-10.64, -2.41, 42.22], [-1.77, 3.12, 41.47], [-10.64, -2.41, 39.68], [-1.81, 3.12, 38.93], [-0.09, 1.28, 38.2], [-1.81, 3.06, 36.4], [-0.04, 1.27, 35.67], [-1.82, 3.18, 34.91], [-7.11, 1.27, 52.83], [-5.33, -0.58, 52.04], [-7.1, 1.28, 51.33], [-5.34, -0.57, 49.53], [-3.56, 4.97, 48.78], [-5.32, -0.56, 48.04], [-3.54, 4.97, 46.25], [-5.32, -0.57, 45.51], [-3.54, 4.97, 44.76], [-5.32, -0.56, 42.97], [-3.54, 4.97, 42.22], [-5.32, -0.56, 41.47], [-3.54, 4.97, 39.68], [-5.36, -0.57, 38.93], [-3.63, 4.96, 38.2], [-5.37, -0.53, 36.41], [-3.59, 4.96, 35.67], [-5.36, -0.61, 34.92], [-7.11, -2.42, 52.83], [-5.33, 3.11, 52.04], [-7.1, -2.41, 51.33], [-5.34, 3.12, 49.53], [-3.56, 1.28, 48.78], [-5.32, 3.12, 48.04], [-3.54, 1.28, 46.25], [-5.32, 3.12, 45.51], [-3.54, 1.28, 44.76], [-5.32, 3.12, 42.97], [-3.54, 1.28, 42.22], [-5.32, 3.12, 41.47], [-3.54, 1.28, 39.68], [-5.36, 3.12, 38.93], [-3.63, 1.27, 38.2], [-5.35, 3.16, 36.41], [-3.59, 1.27, 35.67], [-5.38, 3.07, 34.92], [-0.01, 4.96, 52.83], [-8.88, -0.58, 52.04], [-10.65, 1.28, 51.33], [-8.89, -0.57, 49.53], [-7.11, -2.41, 48.78], [-8.87, -0.56, 48.04], [-7.09, -2.41, 46.25], [-8.87, -0.57, 45.51], [-7.09, -2.41, 44.76], [-8.87, -0.56, 42.97], [-7.09, -2.41, 42.22], [-8.87, -0.56, 41.47], [-7.09, -2.41, 39.68], [-8.91, -0.57, 38.93], [-7.19, -2.41, 38.2], [-8.92, -0.56, 36.41], [-7.14, -2.42, 35.67], [-8.9, -0.59, 34.91], [-0.01, 1.27, 52.83], [-8.88, 3.11, 52.04], [-10.65, -2.41, 51.33], [-8.89, 3.12, 49.53], [-7.11, 1.28, 48.78], [-8.87, 3.12, 48.04], [-7.09, 1.28, 46.25], [-8.87, 3.12, 45.51], [-7.09, 1.28, 44.76], [-8.87, 3.12, 42.97], [-7.09, 1.28, 42.22], [-8.87, 3.12, 41.47], [-7.09, 1.28, 39.68], [-8.91, 3.12, 38.93], [-7.18, 1.28, 38.2], [-8.91, 3.12, 36.41], [-7.14, 1.27, 35.67], [-8.92, 3.12, 34.91]], "relaxed_positions_A": [[-8.52, 2.46, 7.65], [-6.38, 1.23, 9.34], [-8.52, 0.0, 11.35], [-8.52, 2.46, 13.01], [-6.39, 1.23, 14.7], [-6.39, 3.69, 16.71], [-8.52, 2.46, 18.41], [-6.39, 1.23, 21.36], [-8.52, 0.0, 23.06], [-8.52, 2.46, 25.07], [-6.39, 1.23, 26.76], [-6.39, 3.7, 28.44], [-8.51, 2.49, 30.47], [-6.4, 1.25, 32.14], [-4.26, 2.46, 7.65], [-2.12, 1.23, 9.34], [-4.26, 0.0, 11.35], [-4.26, 2.46, 13.01], [-2.13, 1.23, 14.7], [-2.13, 3.69, 16.71], [-4.26, 2.46, 18.41], [-2.13, 1.23, 21.36], [-4.26, 0.0, 23.06], [-4.26, 2.46, 25.07], [-2.13, 1.23, 26.76], [-2.13, 3.69, 28.45], [-4.24, 2.49, 30.44], [-2.14, 1.25, 32.15], [-6.39, -1.23, 7.65], [-4.25, 4.92, 9.34], [-6.39, 3.69, 11.35], [-6.39, -1.23, 13.01], [-4.26, 4.92, 14.7], [-4.26, 0.0, 16.71], [-6.39, -1.23, 18.41], [-4.26, 4.92, 21.36], [-6.39, 3.69, 23.06], [-6.39, -1.23, 25.07], [-4.26, 4.92, 26.76], [-4.26, 0.01, 28.44], [-6.41, -1.2, 30.45], [-4.26, 4.94, 32.14], [-10.65, -1.23, 7.65], [-8.51, -2.46, 9.34], [-10.65, -3.69, 11.35], [-10.65, -1.23, 13.01], [-8.52, -2.46, 14.7], [-8.52, 0.0, 16.71], [-10.65, -1.23, 18.41], [-8.52, -2.46, 21.36], [-10.65, -3.69, 23.06], [-10.65, -1.23, 25.07], [-8.52, -2.46, 26.76], [-8.52, 0.0, 28.45], [-0.0, 2.49, 30.43], [-8.52, -2.44, 32.15], [-2.13, 6.15, 7.65], [-10.64, 1.23, 9.34], [-2.13, 3.69, 11.35], [-2.13, 6.15, 13.01], [0.0, 4.92, 14.7], [0.0, 7.38, 16.71], [-2.13, 6.15, 18.41], [0.0, 4.92, 21.36], [-2.13, 3.69, 23.06], [-2.13, 6.15, 25.07], [0.0, 4.92, 26.76], [-0.0, 0.01, 28.43], [-2.14, 6.18, 30.47], [-0.01, 4.95, 32.13], [-3.55, 1.26, 52.8], [-1.77, -0.58, 52.01], [-3.54, 1.27, 51.3], [-1.78, -0.57, 49.5], [0.01, 4.96, 48.75], [-1.75, -0.57, 48.01], [-10.63, 1.27, 46.22], [-1.75, -0.57, 45.48], [-10.63, 1.27, 44.73], [-1.75, -0.57, 42.94], [-10.63, 1.27, 42.19], [-1.75, -0.57, 41.44], [-10.63, 1.27, 39.65], [-1.81, -0.57, 38.91], [-0.1, 4.96, 38.18], [-1.81, 6.75, 36.39], [-0.03, 4.96, 35.69], [-1.82, -0.51, 34.9], [-3.55, 4.95, 52.8], [-1.77, 3.1, 52.01], [-3.54, 4.96, 51.3], [-1.78, 3.12, 49.5], [0.01, 1.27, 48.75], [-1.75, 3.12, 48.01], [-10.63, -2.42, 46.22], [-1.75, 3.12, 45.48], [-10.63, -2.42, 44.73], [-1.75, 3.12, 42.94], [-10.63, -2.42, 42.19], [-1.75, 3.12, 41.44], [-10.63, -2.42, 39.65], [-1.81, 3.12, 38.91], [-0.1, 1.28, 38.18], [-1.82, 3.08, 36.39], [-0.03, 1.27, 35.68], [-1.81, 3.16, 34.89], [-7.1, 1.26, 52.8], [-5.32, -0.58, 52.01], [-7.08, 1.27, 51.3], [-5.33, -0.57, 49.5], [-3.54, 4.96, 48.75], [-5.3, -0.57, 48.01], [-3.53, 4.96, 46.22], [-5.3, -0.57, 45.48], [-3.53, 4.96, 44.73], [-5.3, -0.57, 42.94], [-3.53, 4.96, 42.19], [-5.3, -0.57, 41.44], [-3.53, 4.96, 39.65], [-5.36, -0.58, 38.91], [-3.65, 4.96, 38.18], [-5.37, -0.54, 36.39], [-3.58, 4.96, 35.69], [-5.36, -0.61, 34.89], [-7.1, -2.43, 52.8], [-5.32, 3.1, 52.01], [-7.08, -2.42, 51.3], [-5.33, 3.12, 49.5], [-3.54, 1.27, 48.75], [-5.3, 3.12, 48.01], [-3.53, 1.27, 46.22], [-5.3, 3.12, 45.48], [-3.53, 1.27, 44.73], [-5.3, 3.12, 42.94], [-3.53, 1.27, 42.19], [-5.3, 3.12, 41.44], [-3.53, 1.27, 39.65], [-5.36, 3.11, 38.91], [-3.65, 1.27, 38.18], [-5.36, 3.15, 36.39], [-3.59, 1.27, 35.68], [-5.37, 3.08, 34.89], [0.0, 4.95, 52.8], [-8.87, -0.58, 52.01], [-10.63, 1.27, 51.3], [-8.88, -0.57, 49.5], [-7.09, -2.42, 48.75], [-8.85, -0.57, 48.01], [-7.08, -2.42, 46.22], [-8.85, -0.57, 45.48], [-7.08, -2.42, 44.73], [-8.85, -0.57, 42.94], [-7.08, -2.42, 42.19], [-8.85, -0.57, 41.44], [-7.08, -2.42, 39.65], [-8.91, -0.57, 38.91], [-7.2, -2.41, 38.18], [-8.92, -0.56, 36.39], [-7.13, -2.42, 35.68], [-8.91, -0.59, 34.89], [0.0, 1.26, 52.8], [-8.87, 3.1, 52.01], [-10.63, -2.42, 51.3], [-8.88, 3.12, 49.5], [-7.09, 1.27, 48.75], [-8.85, 3.12, 48.01], [-7.08, 1.27, 46.22], [-8.85, 3.12, 45.48], [-7.08, 1.27, 44.73], [-8.85, 3.12, 42.94], [-7.08, 1.27, 42.19], [-8.85, 3.12, 41.44], [-7.08, 1.27, 39.65], [-8.91, 3.12, 38.91], [-7.2, 1.28, 38.18], [-8.91, 3.12, 36.39], [-7.14, 1.27, 35.69], [-8.92, 3.11, 34.89]], "largest_force_eV_per_A": 0.012}, "notes_on_the_results": {"warnings": ["Spin–orbit coupling may close or invert GeSb₂Te₄'s gap, so its edges may be out by a few tenths of an eV.", "The comparison with measurements had no search of the whole zone, and took every spin–orbit shift from r²SCAN, so it doesn't test how the edges of GeSb₂Te₄ are found here."]}, "run_times": ["structure search with the learned potential PET-MAD and D3 (178 atoms): 606 s on 16 vCPUs (AMD EPYC).", "r²SCAN+rVV10 potentials and edges of a bulk crystal in our DFT code, 2 runs (3 to 7 atoms): 7 to 18 s each on 16 vCPUs (Intel Xeon).", "HSE06 band edges of a bulk crystal in our DFT code, 2 runs (3 to 7 atoms): 8 to 31 s each on 16 vCPUs (AMD EPYC, Intel Xeon).", "r²SCAN+rVV10 relaxation of a slab in our DFT code, 3 runs (70 to 178 atoms): 39 to 500 s each on 16 vCPUs (AMD EPYC, Intel Xeon).", "r²SCAN+rVV10 single point of a slab in our DFT code, 3 runs (70 to 178 atoms): 30 to 406 s each on 16 vCPUs (AMD EPYC, Intel Xeon).", "HSE06 band edges of GeSb₂Te₄, at listed points and over the zone, in our DFT code (7 atoms): 35 s on 16 vCPUs (Intel Xeon).", "HSE06 band edges of GeSb₂Te₄ over the zone, without and with spin–orbit coupling, each started from r²SCAN, in our DFT code (7 atoms): 131 s on 16 vCPUs (Intel Xeon).", "HSE06 band edges of SrO₂, at listed points and over the zone, in our DFT code (3 atoms): 11 s on 16 vCPUs (Intel Xeon)."]}